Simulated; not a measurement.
{"material": "amorphous Si₄₅La₃₂Y₁₂Al₁₁ oxide", "family": "silicate, aluminate and oxynitride glasses", "design": {"Al": 11, "Mg": 0, "Sr": 0, "La": 32, "Y": 12, "Sc": 0, "Ta": 0, "Ti": 0, "nitrogen": 0}, "nominal_atomic_percent": {"Si": 16.51, "La": 11.74, "Y": 4.4, "Al": 4.04, "O": 63.3}, "method": "One small cell of this glass, which a learned potential quenched from the melt. r²SCAN in the DFT code relaxed the atoms without spin, in a cell whose volume the potential had set, and HSE06 was run on the result. A gap lies between a cell's highest filled and lowest empty levels at Γ, so tail and defect states count. The formation energy is from the elements' crystals and O₂ and N₂ molecules, with no correction. The quench is many orders of magnitude faster than any real melt's, and the glass has no hydrogen or pores, so a deposited film may be denser or lighter. This composition may crystallise or unmix when it is really melted.", "check_against_measurements": "None of these values has been checked against measurements.", "atoms_in_the_cell": {"Al": 4, "La": 9, "O": 50, "Si": 13, "Y": 3}, "shows_crystalline_order": false, "formation_energy_ev_per_atom": -3.307, "r2scan_gap_ev": 4.547, "hse06_gap_ev": 5.75, "relaxation": {"converged": true, "steps": 15, "energy_change_ev": -0.176, "largest_force_left_ev_per_angstrom": 0.053}, "structure_from_the_learned_potential": {"cubic_cell_side_angstrom": 10.399, "positions_angstrom": {"Al": [[5.244, 2.598, 9.758], [2.032, 7.803, 4.894], [5.599, 3.844, 3.564], [3.696, 2.648, 2.196]], "La": [[8.398, 4.641, 1.076], [5.292, 2.486, 6.614], [5.128, 6.088, 9.154], [7.212, 6.471, 4.661], [4.514, 10.031, 0.046], [3.681, 6.517, 2.36], [0.682, 3.794, 3.929], [1.169, 1.991, 0.297], [9.408, 8.827, 0.323]], "O": [[8.162, 0.884, 4.017], [8.978, 3.183, 2.951], [0.707, 7.487, 5.933], [1.633, 5.312, 8.715], [3.057, 4.129, 6.705], [7.781, 8.664, 4.55], [1.842, 8.036, 3.143], [6.833, 2.778, 0.101], [9.318, 2.401, 0.08], [9.279, 2.813, 5.47], [8.784, 10.237, 6.468], [6.824, 3.112, 4.727], [1.665, 10.192, 4.299], [3.351, 9.994, 2.265], [1.542, 0.193, 6.874], [0.127, 10.126, 8.928], [6.67, 6.497, 7.132], [6.084, 9.818, 1.964], [2.56, 0.335, 9.428], [6.732, 4.967, 2.773], [8.039, 8.177, 8.72], [2.711, 6.078, 4.726], [5.388, 1.151, 8.705], [0.719, 10.085, 1.666], [4.957, 3.891, 8.644], [3.865, 6.544, 7.052], [4.968, 8.699, 8.103], [2.801, 6.215, 0.31], [5.273, 7.659, 0.732], [0.135, 6.866, 10.396], [4.959, 2.088, 3.292], [1.342, 2.189, 5.399], [2.379, 8.49, 8.127], [4.999, 4.797, 5.157], [8.023, 1.873, 8.183], [6.35, 0.15, 5.765], [4.1, 4.314, 2.592], [5.522, 7.722, 3.323], [7.709, 0.191, 10.079], [7.541, 5.684, 9.44], [4.033, 2.162, 0.544], [1.993, 2.449, 2.467], [7.798, 7.633, 1.71], [0.707, 4.469, 0.768], [3.746, 1.031, 5.557], [0.707, 4.79, 6.346], [9.5, 5.79, 4.664], [9.251, 6.222, 7.344], [3.446, 8.624, 5.654], [1.143, 2.812, 8.211]], "Si": [[1.632, 9.932, 8.381], [7.927, 6.65, 8.164], [3.71, 8.214, 7.205], [1.285, 5.732, 10.283], [1.827, 9.656, 2.736], [10.222, 6.163, 6.07], [2.162, 0.83, 5.483], [3.673, 5.404, 5.861], [7.864, 10.13, 5.147], [8.272, 2.514, 4.265], [6.31, 8.204, 1.938], [7.979, 1.786, 9.827], [1.621, 4.195, 7.574]], "Y": [[9.994, 1.594, 7.098], [7.03, 10.007, 7.98], [4.996, 10.328, 3.884]]}}, "structure_relaxed_by_dft": {"cubic_cell_side_angstrom": 10.399, "positions_angstrom": {"Al": [[5.256, 2.574, 9.789], [2.033, 7.811, 4.85], [5.584, 3.799, 3.552], [3.698, 2.512, 2.259]], "La": [[8.377, 4.699, 1.082], [5.265, 2.478, 6.623], [5.151, 6.093, 9.112], [7.118, 6.49, 4.642], [4.507, 9.995, 0.048], [3.655, 6.409, 2.301], [0.699, 3.728, 3.944], [1.209, 1.991, 0.301], [9.403, 8.828, 0.373]], "O": [[8.091, 0.948, 3.991], [8.982, 3.261, 2.975], [0.706, 7.514, 5.882], [1.564, 5.333, 8.7], [3.012, 4.149, 6.698], [7.257, 8.894, 4.559], [1.907, 8.034, 3.094], [6.863, 2.798, 0.094], [9.36, 2.463, 0.106], [9.297, 2.777, 5.461], [8.8, 10.185, 6.4], [6.849, 3.215, 4.745], [1.623, 10.151, 4.304], [3.401, 10.051, 2.325], [1.585, 0.163, 6.875], [0.127, 10.103, 8.905], [6.753, 6.517, 7.11], [6.099, 9.727, 1.89], [2.552, 0.302, 9.432], [6.65, 4.952, 2.702], [7.994, 8.196, 8.797], [2.683, 6.07, 4.702], [5.408, 1.137, 8.736], [0.772, 10.054, 1.635], [4.961, 3.863, 8.672], [3.889, 6.546, 7.013], [4.97, 8.714, 8.054], [2.865, 6.278, 0.193], [5.308, 7.583, 0.654], [0.169, 6.872, 0.063], [5.053, 2.022, 3.29], [1.356, 2.142, 5.416], [2.383, 8.456, 8.11], [4.971, 4.806, 5.154], [8.092, 1.848, 8.208], [6.375, 0.451, 5.903], [4.032, 4.205, 2.647], [5.434, 7.637, 3.231], [7.777, 0.228, 10.123], [7.554, 5.704, 9.449], [4.039, 2.115, 0.571], [1.983, 2.326, 2.505], [7.794, 7.533, 1.784], [0.889, 4.494, 0.831], [3.76, 0.98, 5.473], [0.661, 4.814, 6.326], [9.367, 5.873, 4.748], [9.346, 6.331, 7.457], [3.457, 8.614, 5.62], [1.116, 2.826, 8.198]], "Si": [[1.634, 9.893, 8.381], [7.957, 6.685, 8.195], [3.714, 8.215, 7.176], [1.33, 5.757, 10.282], [1.87, 9.668, 2.733], [10.194, 6.212, 6.096], [2.179, 0.779, 5.465], [3.637, 5.407, 5.839], [7.768, 10.271, 5.177], [8.258, 2.57, 4.261], [6.295, 8.111, 1.885], [8.037, 1.819, 9.854], [1.568, 4.218, 7.559]], "Y": [[10.03, 1.546, 7.075], [7.1, 10.053, 8.02], [5.132, 10.216, 3.885]]}}, "run_times": ["a learned potential's quench at 7 K/ps in LAMMPS, 4 melts to a run, 4 runs (398 to 403 atoms): 2,871 to 3,897 s each on 4 vCPUs (AMD EPYC).", "a learned potential's quench of 6 small cells in LAMMPS (79 atoms): 183 s on 4 vCPUs (AMD EPYC).", "r²SCAN relaxation, 6 runs (79 atoms): 51 to 98 s each on 16 vCPUs (Intel Xeon).", "r²SCAN single point, 6 runs (79 atoms): 8 to 21 s each on 16 vCPUs (Intel Xeon).", "HSE06 single point, 6 runs (79 atoms): 19 to 41 s each on 16 vCPUs (Intel Xeon)."]}